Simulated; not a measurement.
{"material": "Pm-3m ZrIr₃(111) on Pn-3m SiC₂N₄(111)", "family": "metals on semiconductors and insulators", "design": {"substrate": "SiC2N4", "film": "ZrIr3", "fit": 1}, "method": "One abrupt interface between two stoichiometric slabs in vacuum, at 0 K, with the film strained to the substrate. Indices are on the axes of each space group's standard setting. Each crystal was relaxed beforehand in r²SCAN+rVV10 in VASP. The learned potential PET-MAD ranked its faces and endings, and with D3 chose the arrangement, and but for magnetic metals and some other magnets set the film's thinning and inner displacements and each slab's far face, which DFT holds as they are. r²SCAN+rVV10 in our DFT code (PAW, 480 eV, dipole correction) relaxed up to 6 Å on each side of the interface, and the same atoms of each slab alone, for up to three pairs of endings. The values are those of the pair with the highest work of separation less the cost of its two cuts, which is the potential's. That pair's bare substrate is then looked up in a table, made once beforehand, of the slabs that this library's calculations relaxed for the same cut of that face. The lowest in the same cell and on the same k-mesh is taken, unless one on another mesh, or in a smaller cell that tiles this one, is clearly lower. Any with more paired anions is passed over. The table's slab is run as it stands, in this cell and on this k-mesh, and here it's 0.33 J/m² lower than the search's own. So the work of separation, the substrate's bare levels and the dipole are that slab's. The bare film is the search's own, and may not be its lowest. The field that carries the joined cell's band edges to the interface is still fitted with the search's own slab. Band edges are those of the unstrained bulk crystals in HSE06, plus any spin–orbit shift, lined up by the atoms' potentials in each slab's middle, and followed to the interface along any field there.", "check_against_measurements": {"summary": "The barriers were compared with published measurements on 249 pairs, whatever face was measured and with a pair's two barriers related by its measured gap, and were 0.45 eV off for electrons and 0.53 for holes (root mean square), with the largest misses on wide gaps. Their differences between two substrates under one metal beat predicting none, though for electrons only narrowly without the gaps of over 5 eV, but those between two metals on one substrate didn't: they were 0.44 eV off against 0.38, though 70% of those measured at 0.2 eV or more had the right sign. The works were compared with those of 62 pairs, mostly from liquid drops on ceramics or glass and then raised by 28% (the median by which the solid metals' calculated surface energies exceed their liquids' measured surface tensions), and were 0.76 J/m² too high on average, most of all on nitrides, SiC and diamond, and their differences were worse than predicting none (1.04 against 0.54 J/m²). The dipole is unchecked. Where two metals' barriers were calculated to differ by 0.65 eV or more, the measured difference was typically a third of that, so a ranking of metals is the calculation's, and may not hold in real contacts. The 25 electron barriers that were calculated at 0.6 eV or less, with 1.5 eV or more for holes, were 0.5 eV too low on average. About a fifth of the library was added after this comparison: most of its magnets, ordered alloys and semimetals, every crystal of over 24 atoms, and those with Pr, Nd or a noble gas. Eleven electron barriers with those metals, seven of them Cr's, were then 0.77 eV off, or 0.43 without Cr on BN, which was 2.2 eV too low. Three more were stopped unfinished.", "properties": {"electron barrier": {"bar": "missed, with an error in a change of substrate of 0.63 eV, against a bar of 0.40 and 1.31 for predicting no change", "least_change_taken_as_resolved": "0.65 eV"}, "hole barrier": {"bar": "missed, with an error in a change of substrate of 0.80 eV, against a bar of 0.40 and 1.71 for predicting no change", "least_change_taken_as_resolved": "0.8 eV"}}, "failed": {"a barrier's change between two metals on one substrate": "an error of 0.44 eV, against a bar of 0.40 and 0.38 for predicting no change", "work of separation": "an error in a change of 1.04 J/m², against a bar of 0.45 and 0.54 for predicting no change"}}, "known_limit": "Against measurements of liquid metals on crystals with a gap, this method's works of separation did worse than predicting no change. They are those of ideal, clean faces, and can be many times the measured ones, above all on diamond, SiC and nitrides.", "warnings": ["Nothing tests how far the two crystals would react in time, or whether this interface could be grown. Other faces, endings or oxygen contents can give very different values."], "caution": "Some of these results are doubtful; see the notes after them.", "substrate": {"formula": "SiC2N4", "space_group": "Pn-3m", "lattice_lengths_A": [6.639, 6.639, 6.639], "face": "(111)", "cells_in_the_ending": 1, "outer_planes_before_relaxing": "SiN, N₃ at 0.8 Å, C₄ at 1.2 Å, N₃ at 1.6 Å", "on_the_relaxed_bare_face": "each element's outermost atom lies at a depth of 0.0 Å for N, 0.7 Å for C and 0.9 Å for Si", "hse06_gap_eV": 5.56, "r2scan_rvv10_gap_without_spin_orbit_coupling_eV": 4.79, "spin_orbit_coupling_included": false, "bare_ionisation_energy_eV": null, "bare_electron_affinity_eV": null}, "film": {"formula": "ZrIr3", "space_group": "Pm-3m", "lattice_lengths_A": [3.943, 3.943, 3.943], "face": "(111)", "cells_in_the_ending": 1, "outer_planes_before_relaxing": "ZrIr₃, ZrIr₃ at 2.3 Å", "on_the_relaxed_bare_face": "each element's outermost atom lies at a depth of 0.0 Å for Zr and 0.1 Å for Ir", "note": "The lattice lengths are the unstrained crystal's, and the bare levels the strained film's.", "bare_work_function_eV": 4.89}, "fit": "3 cells of ZrIr₃(111) on 1 of SiC₂N₄(111), with [11-2] along [10-1], in 76.4 Å² and 142 atoms; the film is strained by −2.8% and −2.8% in the plane and +1.4% along its normal", "values": {"electron_barrier_eV": 2.73, "hole_barrier_eV": 2.84, "work_of_separation_J_per_m2": 1.34, "shortest_distance_across_A": 2.16, "interface_dipole_eV": null}, "standard_errors": {}, "definitions": {"electron_barrier_eV": "The substrate's conduction edge less the Fermi level.", "hole_barrier_eV": "The Fermi level less the substrate's valence edge.", "work_of_separation_J_per_m2": "The energy to part the interface into two relaxed slabs, with the film still strained.", "shortest_distance_across_A": "The shortest distance between an atom of the substrate and one of the film.", "interface_dipole_eV": "How far joining raises the film's levels against the substrate's, from where a common vacuum level puts them."}, "search": ["the learned potential PET-MAD, with D3's dispersion, relaxed 32 placings, and has a work of separation of 1.83 J/m² for this one, against its own bare slabs", "SiC₂N₄ ends, before relaxing and in one cell of its face, in SiN, N₃ at 0.8 Å, C₄ at 1.2 Å, N₃ at 1.6 Å", "ZrIr₃ ends, before relaxing and in one cell of its face, in ZrIr₃, ZrIr₃ at 2.3 Å"], "other_endings": [], "bonding": "shortest distance across 2.16 Å (Ir–N, the film's atom first); contacts within 1.17 times their covalent radii and 0.7 Å of both atoms' shortest: Ir–N 2.6 per nm² at 2.16–2.19 Å, Zr–N 3.9 per nm² at 2.28–2.49 Å, Ir–Si 1.3 per nm² at 2.30 Å", "structure": {"cell_A": [[9.39, 0.0, 0.0], [-4.695, 8.132, 0.0], [0.0, 0.0, 44.8]], "symbols": "N Si N N N C C C C N N N Si N N Si N N N C C C C N N N Si N N Si N N N C C C C N N N Si N N Si N N N C C C C N N N Si N N Si N N N C C C C N N N Si N Zr Ir Ir Ir Zr Ir Ir Ir Zr Ir Ir Ir Zr Ir Ir Ir Zr Ir Ir Ir Zr Ir Ir Ir Zr Ir Ir Ir Zr Ir Ir Ir Zr Ir Ir Ir Zr Ir Ir Ir Zr Ir Ir Ir Zr Ir Ir Ir Zr Ir Ir Ir Zr Ir Ir Ir Zr Ir Ir Ir Zr Ir Ir Ir Zr Ir Ir Ir Zr Ir Ir Ir", "substrate_atoms": 70, "positions_from_the_learned_potential_A": [[8.79, 0.7, 7.18], [-0.21, 5.19, 8.66], [1.42, 5.08, 8.64], [-1.15, 3.87, 8.42], [-0.93, 6.67, 8.66], [9.08, 0.36, 8.28], [2.34, 4.25, 8.68], [7.08, 3.46, 8.48], [-0.66, 7.87, 8.76], [3.28, 3.53, 8.7], [6.0, 3.0, 8.5], [4.19, 0.91, 8.81], [4.55, 2.52, 9.25], [-4.59, 8.11, 9.42], [4.72, 2.71, 10.87], [-4.69, 8.13, 11.05], [-3.33, 7.35, 11.69], [3.33, 7.35, 11.68], [-0.0, 1.57, 11.69], [4.69, 2.71, 12.07], [-2.35, 6.78, 12.07], [2.35, 6.78, 12.07], [-0.0, 2.71, 12.07], [-1.37, 6.21, 12.47], [1.37, 6.21, 12.47], [-0.0, 3.84, 12.47], [0.0, 5.42, 13.03], [4.69, 2.71, 13.27], [0.0, 5.42, 14.7], [4.69, 2.71, 14.94], [6.06, 1.92, 15.5], [3.33, 1.92, 15.5], [4.69, 4.29, 15.5], [0.0, 5.42, 15.9], [7.04, 1.36, 15.9], [2.35, 1.36, 15.9], [4.69, 5.42, 15.9], [8.02, 0.79, 16.3], [1.37, 0.79, 16.3], [4.69, 6.55, 16.3], [0.0, 0.0, 16.86], [0.0, 5.42, 17.1], [0.0, 0.0, 18.53], [-0.0, 5.42, 18.77], [1.37, 4.63, 19.33], [-1.37, 4.63, 19.33], [0.0, 7.0, 19.33], [0.0, 0.0, 19.73], [2.35, 4.07, 19.73], [-2.35, 4.07, 19.73], [4.69, -0.0, 19.73], [3.31, 3.5, 20.17], [6.06, 3.49, 20.1], [4.67, 1.13, 20.14], [4.69, 2.71, 20.61], [4.61, 8.11, 20.95], [4.77, 2.72, 22.31], [0.27, 0.02, 22.58], [-3.16, 7.05, 22.91], [3.52, 7.8, 23.52], [0.77, 1.55, 23.13], [4.88, 2.94, 23.47], [-2.14, 6.52, 23.28], [2.53, 7.07, 23.28], [0.58, 2.73, 22.93], [-1.17, 5.94, 23.75], [1.54, 6.43, 23.11], [0.46, 3.92, 22.77], [0.49, 5.25, 23.9], [4.92, 3.12, 24.69], [0.12, 3.1, 37.62], [-2.23, 7.17, 37.6], [2.46, 1.74, 37.6], [0.12, 0.39, 37.6], [1.68, 0.39, 35.36], [-0.67, 4.46, 35.35], [-0.67, 1.75, 35.35], [1.68, 3.1, 35.35], [3.24, 3.1, 33.05], [0.9, 1.75, 33.05], [0.9, 4.46, 33.05], [3.24, 0.39, 33.05], [0.11, 3.1, 30.76], [-2.23, 7.17, 30.76], [2.47, 1.75, 30.76], [0.11, 0.39, 30.75], [1.67, 0.4, 28.49], [-0.67, 4.46, 28.45], [-0.68, 1.74, 28.43], [1.67, 3.11, 28.45], [3.18, 3.1, 26.11], [0.88, 1.73, 26.22], [0.88, 4.5, 26.04], [3.21, 0.39, 26.28], [4.81, 5.81, 37.62], [7.16, 1.75, 37.6], [-2.23, 4.45, 37.6], [4.82, 3.1, 37.6], [6.37, 3.11, 35.36], [4.03, 7.17, 35.35], [4.03, 4.46, 35.35], [-3.02, 5.81, 35.35], [-1.45, 5.81, 33.05], [5.59, 4.46, 33.05], [-3.8, 7.17, 33.05], [-1.45, 3.1, 33.05], [4.81, 5.82, 30.75], [7.16, 1.74, 30.74], [-2.24, 4.46, 30.75], [4.81, 3.1, 30.75], [6.37, 3.1, 28.47], [4.0, 7.18, 28.45], [4.02, 4.45, 28.45], [-3.01, 5.8, 28.45], [-1.47, 5.81, 26.09], [5.59, 4.48, 26.2], [-3.8, 7.19, 26.26], [-1.47, 3.08, 26.26], [4.81, 0.39, 37.62], [2.46, 4.46, 37.6], [2.46, 7.16, 37.6], [0.12, 5.81, 37.6], [1.68, 5.82, 35.36], [4.03, 1.74, 35.35], [-0.67, 7.17, 35.35], [6.37, 0.39, 35.35], [7.94, 0.39, 33.05], [0.9, 7.17, 33.05], [5.59, 1.75, 33.05], [3.24, 5.81, 33.05], [4.82, 0.39, 30.75], [2.46, 4.45, 30.75], [2.47, 7.17, 30.76], [0.11, 5.81, 30.76], [1.66, 5.8, 28.48], [4.02, 1.75, 28.45], [-0.68, 7.16, 28.46], [6.39, 0.4, 28.42], [7.95, 0.39, 25.91], [0.91, 7.18, 26.25], [5.61, 1.72, 26.19], [3.21, 5.83, 26.29]], "relaxed_positions_A": [[8.79, 0.7, 7.18], [-0.21, 5.19, 8.66], [1.42, 5.08, 8.64], [-1.15, 3.87, 8.42], [-0.93, 6.67, 8.66], [9.08, 0.36, 8.28], [2.34, 4.25, 8.68], [7.08, 3.46, 8.48], [-0.66, 7.87, 8.76], [3.28, 3.53, 8.7], [6.0, 3.0, 8.5], [4.19, 0.91, 8.81], [4.55, 2.52, 9.25], [-4.59, 8.11, 9.42], [4.72, 2.71, 10.87], [-4.69, 8.13, 11.05], [-3.33, 7.35, 11.69], [3.33, 7.35, 11.68], [-0.0, 1.57, 11.69], [4.69, 2.71, 12.07], [-2.35, 6.78, 12.07], [2.35, 6.78, 12.07], [0.0, 2.71, 12.07], [-1.37, 6.21, 12.47], [1.37, 6.21, 12.47], [0.0, 3.84, 12.47], [0.0, 5.42, 13.03], [4.69, 2.71, 13.27], [0.0, 5.42, 14.7], [4.69, 2.71, 14.94], [6.06, 1.92, 15.5], [3.33, 1.92, 15.5], [4.69, 4.29, 15.5], [0.0, 5.42, 15.9], [7.04, 1.36, 15.9], [2.35, 1.36, 15.9], [4.69, 5.42, 15.9], [8.02, 0.79, 16.3], [1.37, 0.79, 16.3], [4.69, 6.55, 16.3], [0.0, 0.0, 16.86], [0.0, 5.42, 17.1], [0.0, 0.0, 18.53], [0.0, 5.42, 18.77], [1.37, 4.63, 19.33], [-1.37, 4.63, 19.33], [0.0, 7.0, 19.33], [0.0, 0.0, 19.73], [2.35, 4.07, 19.73], [-2.35, 4.07, 19.73], [4.69, 0.0, 19.73], [3.32, 3.49, 20.15], [6.05, 3.49, 20.08], [4.68, 1.12, 20.16], [4.7, 2.71, 20.67], [4.61, 8.08, 20.93], [4.78, 2.74, 22.36], [0.37, 0.28, 22.52], [-3.04, 7.36, 22.88], [3.64, 8.14, 23.5], [0.86, 1.88, 22.7], [4.95, 3.17, 23.46], [-2.01, 6.86, 23.24], [2.65, 7.41, 23.25], [0.68, 3.08, 22.69], [-1.0, 6.32, 23.68], [1.67, 6.76, 23.05], [0.57, 4.28, 22.65], [0.62, 5.55, 23.84], [5.07, 3.55, 24.62], [0.27, 3.52, 37.63], [-2.09, 7.59, 37.61], [2.61, 2.17, 37.61], [0.27, 0.81, 37.61], [1.82, 0.82, 35.37], [-0.52, 4.88, 35.36], [-0.52, 2.17, 35.36], [1.83, 3.53, 35.36], [3.39, 3.53, 33.06], [1.04, 2.17, 33.06], [1.04, 4.88, 33.06], [3.39, 0.82, 33.06], [0.26, 3.53, 30.75], [-2.08, 7.6, 30.76], [2.62, 2.18, 30.76], [0.25, 0.82, 30.76], [1.82, 0.81, 28.5], [-0.53, 4.89, 28.45], [-0.54, 2.15, 28.42], [1.82, 3.54, 28.44], [3.35, 3.5, 26.12], [1.02, 2.14, 26.2], [1.03, 4.89, 26.0], [3.36, 0.79, 26.26], [4.96, 6.23, 37.63], [7.3, 2.17, 37.61], [-2.08, 4.88, 37.61], [4.96, 3.52, 37.61], [6.52, 3.53, 35.37], [4.18, 7.59, 35.36], [4.18, 4.88, 35.36], [-2.87, 6.24, 35.36], [-1.3, 6.24, 33.06], [5.74, 4.88, 33.06], [-3.65, 7.59, 33.06], [-1.3, 3.53, 33.06], [4.96, 6.25, 30.75], [7.3, 2.17, 30.75], [-2.09, 4.89, 30.75], [4.96, 3.53, 30.75], [6.52, 3.52, 28.46], [4.15, 7.61, 28.43], [4.16, 4.86, 28.44], [-2.87, 6.21, 28.42], [-1.33, 6.22, 26.07], [5.74, 4.88, 26.18], [-3.66, 7.63, 26.23], [-1.29, 3.47, 26.24], [4.96, 0.81, 37.63], [2.61, 4.88, 37.61], [2.61, 7.59, 37.61], [0.27, 6.23, 37.61], [1.82, 6.24, 35.37], [4.18, 2.17, 35.36], [-0.52, 7.6, 35.36], [6.52, 0.82, 35.36], [8.09, 0.82, 33.06], [1.04, 7.59, 33.06], [5.74, 2.17, 33.06], [3.39, 6.24, 33.06], [4.97, 0.82, 30.75], [2.61, 4.88, 30.75], [2.61, 7.59, 30.75], [0.26, 6.24, 30.76], [1.81, 6.23, 28.48], [4.16, 2.18, 28.44], [-0.54, 7.57, 28.45], [6.53, 0.82, 28.39], [8.09, 0.78, 25.85], [1.06, 7.59, 26.25], [5.78, 2.14, 26.16], [3.36, 6.25, 26.28]], "largest_force_eV_per_A": 0.117}, "notes_on_the_results": {"warnings": ["Alone, the slab of SiC₂N₄ has states deep in its gap, as a face that isn't fully reconstructed does. Its bare levels, the dipole and the work may therefore be far from a real surface's, and so may the line-up where the crystals hardly bond.", "The joined cell has rearranged, moving an atom of N in SiC₂N₄ by 1.5 Å, and another search could end elsewhere.", "Alone, the slab of SiC₂N₄ has rearranged, moving an atom of N by 2.8 Å. Its bare levels are that slab's, and the work is measured against it.", "The method joins the film to the table's slab again only where under 0.5 J/m² of work is left, so this joined cell is the search's own, and may not be the lowest. A lower one would have a higher work, and could have another line-up and dipole.", "The comparison with measurements had each search's own bare slabs and joined cell, so it doesn't test a work that is found this way."], "why_null": "Values of bare_ionisation_energy_eV, bare_electron_affinity_eV and interface_dipole_eV that aren't known to be sound are left out."}, "run_times": ["structure search with the learned potential PET-MAD and D3 (142 atoms): 396 s on 16 vCPUs (Intel Xeon).", "r²SCAN+rVV10 potentials and edges of a bulk crystal in our DFT code (14 atoms): 5 s on 16 vCPUs (AMD EPYC).", "HSE06 band edges of a bulk crystal in our DFT code (14 atoms): 7 s on 16 vCPUs (AMD EPYC).", "r²SCAN+rVV10 relaxation of a slab in our DFT code, 5 runs (70 to 142 atoms): 32 to 962 s each on 16 vCPUs (AMD EPYC).", "r²SCAN+rVV10 single point of a slab in our DFT code, 3 runs (70 to 142 atoms): 38 to 260 s each on 16 vCPUs (AMD EPYC).", "r²SCAN+rVV10 single point of the table's slab in our DFT code (70 atoms): 53 s on 16 vCPUs (Intel Xeon).", "HSE06 band edges of SiC₂N₄, at listed points and over the zone, in our DFT code (14 atoms): 13 s on 16 vCPUs (AMD EPYC)."]}